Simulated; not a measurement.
{"series": "Adsorption of the hydrogen halides on fluorinated rutile SnO₂(110), with 4.7 terminal F and 4.7 bridging F per nm², beyond DFT", "what_changes": "the halogen", "about": "These values are gathered from the members' own records, and the series may have further members that aren't given here. A pair of members is compared in the methods that have both. The methods disagree on it if two put it in opposite orders, each by more than any stated margin, and it's otherwise too close to tell if one is within that margin. Signs are counted likewise. A percentage is null where the mean size is within the margin. Agreement between methods doesn't show that they're right.", "quantities": [{"quantity": "adsorption energy, in eV", "methods_and_checks": ["Plane-wave PAW DFT, with one adsorbate in a periodic slab's cell. A learned potential proposed the poses, r²SCAN+rVV10 relaxed the best, and the other functionals took its lowest structure, which they relaxed again on metals and left as it was elsewhere, so another form may be lower in them. Each value is for the lowest structure found in which the adsorbate stays whole, counted from the clean slab and the free adsorbate, and is negative for binding. A member that reacted in every start, or in effect in its lowest structure, is missing. Reactions weren't searched for and no barrier was calculated, so a member with no remark on a lower product may be only metastable too. Members can also differ in their cell, as each one's coverage shows, and unlike surfaces in their slab's thickness and in how fully they're ended. The methods beyond DFT are single points on r²SCAN+rVV10's structures. The RPA takes the whole slab and PBEsol's orbitals, and rSE adds renormalised single excitations. A CCSD(T)-corrected value is RPA+rSE's on the slab, or failing that r²SCAN+rVV10's, plus CCSD(T)'s difference from it on a capped cluster."], "members": [{"member": "HF", "note": "0.8 per nm²; hydrogen-bonded; in r²SCAN+rVV10 its class is unchecked against measurements; in RPA+rSE its class is unchecked against measurements", "RPA+rSE": -0.43, "RPA": -0.31, "r²SCAN+rVV10": -0.48, "rev-vdW-DF2": -0.34, "RPBE-D3": -0.25, "HSE06-D3": -0.37, "ωB97M-V": -0.43}, {"member": "HCl", "note": "0.8 per nm²; hydrogen-bonded; in r²SCAN+rVV10 its class is unchecked against measurements; in RPA+rSE its class is unchecked against measurements; a value beyond DFT has a doubt", "RPA+rSE": -0.35, "RPA": -0.15, "r²SCAN+rVV10": -0.34, "rev-vdW-DF2": -0.28, "RPBE-D3": -0.26, "HSE06-D3": -0.33, "ωB97M-V": -0.31}], "agreement": {"margin": 0.05, "all methods": {"on_each_member's_sign": {"agree": 2, "disagree": 0}, "on_each_pair's_order": {"agree": 0, "disagree": 0, "too_close_to_tell": 1}}, "RPA against RPA+rSE": {"on_each_member's_sign": {"agree": 2, "disagree": 0}, "on_each_pair's_order": {"agree": 1, "disagree": 0}, "mean_difference": 0.16, "mean_absolute_difference_as_percent_of_the_mean_size": 41.0, "mean_absolute_difference_in_changes_between_members_as_percent_of_their_mean_size": 100.0}, "r²SCAN+rVV10 against RPA+rSE": {"on_each_member's_sign": {"agree": 2, "disagree": 0}, "on_each_pair's_order": {"agree": 1, "disagree": 0}, "mean_difference": -0.02, "mean_absolute_difference_as_percent_of_the_mean_size": 7.7, "mean_absolute_difference_in_changes_between_members_as_percent_of_their_mean_size": 75.0}, "rev-vdW-DF2 against RPA+rSE": {"on_each_member's_sign": {"agree": 2, "disagree": 0}, "on_each_pair's_order": {"agree": 1, "disagree": 0}, "mean_difference": 0.08, "mean_absolute_difference_as_percent_of_the_mean_size": 20.5, "mean_absolute_difference_in_changes_between_members_as_percent_of_their_mean_size": 25.0}, "RPBE-D3 against RPA+rSE": {"on_each_member's_sign": {"agree": 2, "disagree": 0}, "on_each_pair's_order": {"agree": 0, "disagree": 0, "too_close_to_tell": 1}, "mean_difference": 0.135, "mean_absolute_difference_as_percent_of_the_mean_size": 34.6, "mean_absolute_difference_in_changes_between_members_as_percent_of_their_mean_size": 112.5}, "HSE06-D3 against RPA+rSE": {"on_each_member's_sign": {"agree": 2, "disagree": 0}, "on_each_pair's_order": {"agree": 0, "disagree": 0, "too_close_to_tell": 1}, "mean_difference": 0.04, "mean_absolute_difference_as_percent_of_the_mean_size": 10.3, "mean_absolute_difference_in_changes_between_members_as_percent_of_their_mean_size": 50.0}, "ωB97M-V against RPA+rSE": {"on_each_member's_sign": {"agree": 2, "disagree": 0}, "on_each_pair's_order": {"agree": 1, "disagree": 0}, "mean_difference": 0.02, "mean_absolute_difference_as_percent_of_the_mean_size": 5.1, "mean_absolute_difference_in_changes_between_members_as_percent_of_their_mean_size": 50.0}}}]}